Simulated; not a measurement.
{"formula": "NaCa3OsO6", "space_group": "R-3c", "property": "effective masses", "method": {"name": "r²SCAN without spin–orbit coupling or phonons, as the bare bands' conductivity masses, averaged over each edge's carriers at 300 K", "program": "The DFT code and BoltzTraP2 26.3.1"}, "notes": ["A carrier's mass is the harmonic mean over directions.", "The distance to the next band is the least at one k-point, among the states within 0.1 eV of the edge.", "Spin–orbit coupling on its heavy atoms can change the masses markedly.", "The moments are held in their order, which a real crystal may have lost at 300 K. Another order, even of nearly the same energy, can halve or double a heavy mass.", "Coordinates of k are in the reciprocal axes of the conventional cell.", "The remaining notes are on the crystal's structure and ground state.", "With spin–orbit coupling a gap in r²SCAN is usually too narrow, so it needn't be nearer the real one than the gap without.", "The magnetic orders were compared without spin–orbit coupling, which is strong on Os, and can change which is lowest.", "r²SCAN can choose the wrong magnetic order, or give one to a crystal that really has none."], "caution": "Some of these results are doubtful; see the notes after them.", "values": {"electron_mass_mₑ": 6.6, "electron_masses_by_direction_mₑ": {"in the ab plane": 6.5, "along c": 6.8}, "electron_density_of_states_mass_mₑ": 5.9, "effective_density_of_conduction_states_at_300_K_per_cm3": 3.6e+20, "conduction_bottom_at": "zone-boundary point k = (0, 1, 0.5)", "distance_to_the_next_conduction_band_of_its_spin_eV": 0.07, "hole_mass_mₑ": 6.3, "hole_masses_by_direction_mₑ": {"in the ab plane": 5.6, "along c": 8.3}, "hole_density_of_states_mass_mₑ": 16, "effective_density_of_valence_states_at_300_K_per_cm3": 1.6e+21, "valence_top_at": "zone-boundary point k = (0.5, 0, 0.5)", "distance_to_the_next_valence_band_of_its_spin_eV": 0.0}, "structure": {"cell": {"a": 9.254, "c": 11.157}, "sites": [["Na", "6a", 0, 0, 0.25], ["Ca", "18e", 0.3529, 0, 0.25], ["Os", "6b", 0, 0, 0], ["O", "36f", 0.0319, 0.1892, 0.3996]], "relaxed_in": "r²SCAN", "starting_structure": "a guess, made by putting other elements into another crystal's structure, and relaxing or resizing it with learned potentials"}, "ground_state": {"method": "r²SCAN", "program": "dft", "energy_above_hull_meV_per_atom": 0, "magnetic_order": "antiferromagnetic"}, "notes_on_the_results": {"notes": ["The valence band comes within 0.02 eV of its top at the zone-boundary point k = (0, 1, 0.5) too.", "The gap of these bands, 1.45 eV, is well under HSE06's, 2.72, so their edges may be other states than the real ones, or have other shapes.", "The remaining notes are on the crystal's structure and ground state.", "Without a U, the gap in r²SCAN of a compound with moments on an open d shell can be several times too narrow."], "on_the_method": {"known_error": "We have no test on magnets or on bands as narrow as its electrons' and holes', whose masses depend strongly on the functional, and whose real carriers often hop as small polarons."}}, "run_times": {"this_property": ["r²SCAN single point with band energies, 5 runs (22 atoms, 128 k-points, spin-polarised): from 24 s (bands at 35 k-points) to 60 s (bands at 320 k-points) on 16 vCPUs (Intel Xeon), summing to 3.8 min.", "BoltzTraP2, band interpolation and Boltzmann transport (22 atoms, 12 bands, 461 irreducible k-points): 6 s on 4 vCPUs (AMD EPYC).", "Together these used 61 vCPU-minutes."]}}